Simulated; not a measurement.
{"formula": "Ta4SiSb2", "space_group": "I4/mcm", "property": "Bader charges", "method": {"name": "r²SCAN, with Bader's analysis of the density", "program": "our DFT code", "known_error": "In our tests on over 100 crystals, our DFT code's and VASP's mean charges of an element differed by 0.01 e in the median, and by about 0.3 e at most, in perchlorates, where our DFT code's match a calculation with all the electrons."}, "notes": ["A Bader charge is not an oxidation state: in a salt it's usually smaller, and in an alloy it also counts how the atoms share the space.", "Our own script averages the atoms' charges, and gives any maximum of the density on a bond between two like atoms of a non-metal or metalloid to those atoms.", "Electrons between the atoms, as in an electride, count as an atom's unless the density has a maximum there.", "The values leave out spin–orbit coupling."], "values": {"mean_charges_e": {"Ta": 0.73, "Si": -1.14, "Sb": -0.89}, "mean_basin_volumes_Å3": {"Ta": 16.1, "Si": 14.7, "Sb": 26.6}}, "structure": {"cell": {"a": 10.41, "c": 4.884}, "sites": [["Ta", "16k", 0.0849, 0.2049, 0], ["Si", "4a", 0, 0, 0.25], ["Sb", "8h", 0.1404, 0.6404, 0]], "relaxed_in": "r²SCAN", "starting_structure": "a guess, made by putting other elements into another crystal's structure, and relaxing or resizing it with learned potentials"}, "ground_state": {"method": "r²SCAN", "program": "our DFT code", "energy_above_hull_meV_per_atom": 31, "magnetic_order": "none"}, "run_times": {"this_property": ["Our DFT code, r²SCAN single point with Bader charges (14 atoms, 320 k-points): 58 s on 4 vCPUs (Intel Xeon)."]}}